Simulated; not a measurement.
{"material": "Cmcm ScSi(010) on Pnnm InS(100)", "family": "metals on semiconductors and insulators", "design": {"substrate": "InS", "film": "ScSi", "fit": 1}, "method": "One abrupt interface between two stoichiometric slabs in vacuum, at 0 K, with the film strained to the substrate. Indices are on the axes of each space group's standard setting. Each crystal was relaxed beforehand in r²SCAN+rVV10 in VASP. The learned potential PET-MAD ranked its faces and endings, and with D3 chose the arrangement, and but for magnetic metals and some other magnets set the film's thinning and inner displacements and each slab's far face, which DFT holds as they are. r²SCAN+rVV10 in our DFT code (PAW, 480 eV, dipole correction) relaxed up to 6 Å on each side of the interface, and the same atoms of each slab alone, for up to three pairs of endings. The values are those of the pair with the highest work of separation less the cost of its two cuts, which is the potential's less what the bare slabs gain in DFT. Band edges are those of the unstrained bulk crystals in HSE06, plus any spin–orbit shift from r²SCAN in VASP, lined up by the atoms' potentials in each slab's middle, and followed to the interface along any field there.", "check_against_measurements": {"summary": "The barriers were compared with published measurements on 249 pairs, whatever face was measured and with a pair's two barriers related by its measured gap, and were 0.45 eV off for electrons and 0.53 for holes (root mean square), with the largest misses on wide gaps. Their differences between two substrates under one metal beat predicting none, though for electrons only narrowly without the gaps of over 5 eV, but those between two metals on one substrate didn't: they were 0.44 eV off against 0.38, though 70% of those measured at 0.2 eV or more had the right sign. The works were compared with those of 62 pairs, mostly from liquid drops on ceramics or glass and then raised by 28% (the median by which the solid metals' calculated surface energies exceed their liquids' measured surface tensions), and were 0.76 J/m² too high on average, most of all on nitrides, SiC and diamond, and their differences were worse than predicting none (1.04 against 0.54 J/m²). The dipole is unchecked. Where two metals' barriers were calculated to differ by 0.65 eV or more, the measured difference was typically a third of that, so a ranking of metals is the calculation's, and may not hold in real contacts. The 25 electron barriers that were calculated at 0.6 eV or less, with 1.5 eV or more for holes, were 0.5 eV too low on average. About a fifth of the library was added after this comparison: most of its magnets, ordered alloys and semimetals, every crystal of over 24 atoms, and those with Pr, Nd or a noble gas. Eleven electron barriers with those metals, seven of them Cr's, were then 0.77 eV off, or 0.43 without Cr on BN, which was 2.2 eV too low. Three more were stopped unfinished.", "properties": {"electron barrier": {"bar": "missed, with an error in a change of substrate of 0.63 eV, against a bar of 0.40 and 1.31 for predicting no change", "least_change_taken_as_resolved": "0.65 eV"}, "hole barrier": {"bar": "missed, with an error in a change of substrate of 0.80 eV, against a bar of 0.40 and 1.71 for predicting no change", "least_change_taken_as_resolved": "0.8 eV"}}, "failed": {"a barrier's change between two metals on one substrate": "an error of 0.44 eV, against a bar of 0.40 and 0.38 for predicting no change", "work of separation": "an error in a change of 1.04 J/m², against a bar of 0.45 and 0.54 for predicting no change"}}, "known_limit": "Against measurements of liquid metals on crystals with a gap, this method's works of separation did worse than predicting no change. They are those of ideal, clean faces, and can be many times the measured ones, above all on diamond, SiC and nitrides.", "warnings": ["Nothing tests how far the two crystals would react in time, or whether this interface could be grown. Other faces, endings or oxygen contents can give very different values."], "caution": "Some of these results are doubtful; see the notes after them.", "substrate": {"formula": "InS", "space_group": "Pnnm", "lattice_lengths_A": [4.488, 10.7, 3.954], "face": "(100)", "cells_in_the_ending": 1, "outer_planes_before_relaxing": "S, In at 1.6 Å, S at 2.2 Å, In at 2.7 Å (the cut goes through a plane of S₂, and leaves it partly filled, with S)", "on_the_relaxed_bare_face": "each element's outermost atom lies at a depth of 0.0 Å for S and 1.3 Å for In", "hse06_gap_eV": 1.89, "r2scan_rvv10_gap_without_spin_orbit_coupling_eV": 1.48, "spin_orbit_coupling_included": true, "bare_ionisation_energy_eV": 7.28, "bare_electron_affinity_eV": 5.4}, "film": {"formula": "ScSi", "space_group": "Cmcm", "lattice_lengths_A": [3.986, 9.885, 3.663], "face": "(010)", "cells_in_the_ending": 1, "outer_planes_before_relaxing": "Sc, Si at 0.6 Å, Si at 2.2 Å, Sc at 2.8 Å", "on_the_relaxed_bare_face": "each element's outermost atom lies at a depth of 0.0 Å for Sc and 0.4 Å for Si", "note": "The lattice lengths are the unstrained crystal's, and the bare levels the strained film's.", "bare_work_function_eV": 2.59}, "fit": "3 cells of ScSi(010) on 1 of InS(100), with [100] along [001], in 42.3 Å² and 76 atoms; the film is strained by −0.8% and −2.6% in the plane and +0.6% along its normal", "values": {"electron_barrier_eV": 0.64, "hole_barrier_eV": 1.25, "work_of_separation_J_per_m2": 1.61, "shortest_distance_across_A": 2.52, "interface_dipole_eV": -3.44}, "standard_errors": {}, "definitions": {"electron_barrier_eV": "The substrate's conduction edge less the Fermi level.", "hole_barrier_eV": "The Fermi level less the substrate's valence edge.", "work_of_separation_J_per_m2": "The energy to part the interface into two relaxed slabs, with the film still strained.", "shortest_distance_across_A": "The shortest distance between an atom of the substrate and one of the film.", "interface_dipole_eV": "How far joining raises the film's levels against the substrate's, from where a common vacuum level puts them."}, "search": ["the learned potential PET-MAD, with D3's dispersion, relaxed 32 placings, and has a work of separation of 1.81 J/m² for this one", "InS ends, before relaxing and in one cell of its face, in S, In at 1.6 Å, S at 2.2 Å, In at 2.7 Å (the cut goes through a plane of S₂, and leaves it partly filled, with S)", "ScSi ends, before relaxing and in one cell of its face, in Sc, Si at 0.6 Å, Si at 2.2 Å, Sc at 2.8 Å"], "other_endings": [], "bonding": "shortest distance across 2.52 Å (Sc–S, the film's atom first); contacts within 1.17 times their covalent radii and 0.7 Å of both atoms' shortest: Sc–S 7.1 per nm² at 2.52–2.56 Å, Sc–In 9.5 per nm² at 3.04–3.22 Å", "structure": {"cell_A": [[3.954, 0.0, 0.0], [0.0, 10.7, 0.0], [0.0, 0.0, 51.2]], "symbols": "S In S In In S S In In S S In In S S In In S S In In S S In In S S In In S S In In S S In In S In S Sc Si Si Sc Sc Si Si Sc Sc Si Si Sc Sc Si Si Sc Sc Si Si Sc Sc Si Si Sc Sc Si Si Sc Sc Si Si Sc Sc Si Si Sc", "substrate_atoms": 40, "positions_from_the_learned_potential_A": [[0.0, 6.6, 6.66], [1.98, 6.92, 8.0], [1.98, 9.19, 9.15], [1.97, 4.71, 9.86], [0.0, 9.35, 10.7], [3.95, 3.4, 10.87], [0.01, 6.92, 11.52], [3.95, 1.15, 12.0], [1.98, 6.64, 13.13], [1.98, 1.64, 13.56], [1.98, 9.06, 13.73], [1.98, 4.07, 14.21], [0.0, 9.42, 15.33], [0.0, 3.71, 15.81], [0.0, 6.99, 15.98], [0.0, 1.28, 16.45], [1.98, 6.62, 17.58], [1.98, 1.64, 18.05], [1.98, 9.06, 18.22], [1.98, 4.07, 18.7], [0.0, 9.42, 19.82], [0.0, 3.71, 20.3], [0.0, 6.99, 20.46], [0.0, 1.28, 20.94], [1.98, 6.62, 22.06], [1.98, 1.64, 22.54], [1.98, 9.06, 22.71], [1.98, 4.07, 23.18], [0.0, 9.42, 24.31], [0.0, 3.69, 24.78], [3.95, 6.95, 24.83], [3.95, 1.26, 25.58], [1.97, 6.52, 26.32], [1.98, 1.69, 27.12], [1.96, 8.69, 27.59], [1.96, 4.71, 28.36], [3.94, 8.59, 29.29], [3.94, 5.91, 29.61], [1.97, 0.5, 29.49], [1.95, 3.05, 30.16], [3.92, 1.39, 44.54], [1.94, 3.17, 44.07], [1.94, 1.39, 42.47], [3.92, 3.17, 41.86], [1.94, 1.39, 39.71], [3.92, 3.17, 39.12], [3.92, 1.39, 37.52], [1.94, 3.17, 36.92], [3.92, 1.38, 34.73], [1.95, 3.16, 34.15], [1.95, 1.34, 32.6], [3.92, 3.23, 31.8], [3.92, 4.95, 44.54], [1.94, 6.74, 44.07], [1.94, 4.95, 42.47], [3.92, 6.73, 41.86], [1.94, 4.95, 39.71], [3.92, 6.74, 39.12], [3.92, 4.95, 37.52], [1.94, 6.73, 36.92], [3.92, 4.95, 34.77], [1.95, 6.76, 34.22], [1.95, 5.01, 32.69], [3.93, 6.75, 31.94], [3.92, 8.52, 44.54], [1.94, 10.3, 44.07], [1.94, 8.52, 42.47], [3.92, 10.3, 41.86], [1.94, 8.52, 39.71], [3.92, 10.3, 39.12], [3.92, 8.52, 37.52], [1.94, 10.3, 36.92], [3.93, 8.53, 34.78], [1.95, 10.29, 34.17], [1.95, 8.51, 32.6], [3.93, 10.24, 31.84]], "relaxed_positions_A": [[0.0, 6.6, 6.66], [1.98, 6.92, 8.0], [1.98, 9.19, 9.15], [1.97, 4.71, 9.86], [0.0, 9.35, 10.7], [3.95, 3.4, 10.87], [0.01, 6.92, 11.52], [3.95, 1.15, 12.0], [1.98, 6.64, 13.13], [1.98, 1.64, 13.56], [1.98, 9.06, 13.73], [1.98, 4.07, 14.21], [0.0, 9.42, 15.33], [0.0, 3.71, 15.81], [0.0, 6.99, 15.98], [0.0, 1.28, 16.45], [1.98, 6.62, 17.58], [1.98, 1.64, 18.05], [1.98, 9.06, 18.22], [1.98, 4.07, 18.7], [0.0, 9.42, 19.82], [0.0, 3.71, 20.3], [0.0, 6.99, 20.46], [0.0, 1.28, 20.94], [1.98, 6.62, 22.06], [1.98, 1.64, 22.54], [1.98, 9.06, 22.71], [1.98, 4.07, 23.18], [0.0, 9.42, 24.31], [-0.0, 3.67, 24.78], [3.95, 6.95, 24.84], [3.96, 1.25, 25.58], [1.97, 6.51, 26.33], [1.98, 1.71, 27.12], [1.96, 8.65, 27.64], [1.96, 4.65, 28.32], [3.94, 8.55, 29.36], [3.94, 5.78, 29.63], [1.96, 0.45, 29.49], [1.95, 2.99, 30.15], [3.93, 1.42, 44.58], [1.95, 3.2, 44.12], [1.95, 1.42, 42.52], [3.93, 3.2, 41.91], [1.95, 1.42, 39.76], [3.93, 3.2, 39.17], [3.93, 1.42, 37.56], [1.95, 3.2, 36.97], [3.93, 1.41, 34.76], [1.95, 3.2, 34.18], [1.95, 1.37, 32.63], [3.93, 3.28, 31.75], [3.93, 4.99, 44.58], [1.95, 6.77, 44.12], [1.95, 4.98, 42.52], [3.93, 6.77, 41.91], [1.95, 4.98, 39.76], [3.93, 6.77, 39.17], [3.93, 4.98, 37.56], [1.95, 6.77, 36.97], [3.93, 4.99, 34.79], [1.95, 6.78, 34.26], [1.95, 5.05, 32.69], [3.93, 6.78, 31.95], [3.93, 8.55, 44.58], [1.95, 10.34, 44.12], [1.95, 8.55, 42.52], [3.93, 10.33, 41.91], [1.95, 8.55, 39.76], [3.93, 10.33, 39.17], [3.93, 8.55, 37.56], [1.95, 10.33, 36.97], [3.93, 8.56, 34.79], [1.95, 10.32, 34.21], [1.95, 8.53, 32.62], [3.93, 10.27, 31.87]], "largest_force_eV_per_A": 0.017}, "notes_on_the_results": {"warnings": ["InS's bare levels, and so the dipole, are those of its partly filled plane, and may be far from a real surface's. So may the line-up, where the crystals hardly bond.", "The joined cell has rearranged, moving an atom of In in InS by 2.2 Å, and another search could end elsewhere."]}, "run_times": ["structure search with the learned potential PET-MAD and D3 (76 atoms): 220 s on 16 vCPUs (AMD EPYC).", "r²SCAN+rVV10 potentials and edges of a bulk crystal in our DFT code (8 atoms): 10 s on 16 vCPUs (Intel Xeon).", "HSE06 band edges of a bulk crystal in our DFT code (8 atoms): 8 s on 16 vCPUs (AMD EPYC).", "r²SCAN+rVV10 relaxation of a slab in our DFT code, 2 runs (40 to 76 atoms): 54 to 236 s each on 16 vCPUs (AMD EPYC, Intel Xeon).", "r²SCAN+rVV10 single point of a slab in our DFT code, 2 runs (40 to 76 atoms): 42 to 399 s each on 16 vCPUs (AMD EPYC, Intel Xeon).", "r²SCAN+rVV10 relaxation of a slab in our DFT code (36 atoms): 89 s on 16 vCPUs (Intel Xeon).", "r²SCAN+rVV10 single point of a slab in our DFT code (36 atoms): 127 s on 16 vCPUs (Intel Xeon)."]}